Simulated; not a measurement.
{"formula": "BaSrBi2O6", "space_group": "P2_1", "property": "Seebeck coefficient against doping and temperature", "of": {"carriers": "holes"}, "method": {"name": "Boltzmann equation at a constant relaxation time, on r²SCAN's bands with spin–orbit coupling", "program": "The DFT code and BoltzTraP2 26.3.1", "known_error": "In our tests on 18 doped crystals with gaps under 1 eV in r²SCAN, it missed 76 measured coefficients by 24 μV/K in the median, and nine in ten by under 100. Our checks add no k-points between the lines that a note describes, so a value can occasionally be off by several times what they show, above all where many bands cross near an edge, as in a supercell."}, "notes": ["The undoped values hang on the gap, and the coefficient above all on the assumption that electrons and holes have the same relaxation time. At 300 K they hold only for a perfect crystal, since a real one's defects can outnumber so few carriers.", "Each mass is that of one parabolic band with as many holes and the same conductivity or Seebeck coefficient. Those are of the holes alone, and count the undoped crystal's own among them.", "The values without an axis are for grains of all orientations side by side. In so low a symmetry the axes are the conductivity's principal ones, which are found anew at each doping and temperature.", "While one sign of carrier conducts, the coefficient depends on how the relaxation time changes with energy, and not on its length. The second set of values has scattering in proportion to the density of states, which in doped crystals missed measurements by more, nearly always falling short, and sometimes had the wrong sign.", "The highest power factor is sought among the dopings of 10¹⁷ to 10²¹ per cm³ that give the coefficient the carriers' own sign, and leave the Fermi level within 0.5 eV of the gap.", "Doping only moves the Fermi level in the static crystal's bands, which is crude at 10²¹ per cm³. Phonon drag and polarons are left out, and whether the crystal can be so doped or so heated isn't calculated.", "The remaining notes are on the crystal's structure and ground state.", "With spin–orbit coupling a gap in r²SCAN is usually too narrow, so it needn't be nearer the real one than the gap without."], "caution": "Some of these results are doubtful; see the notes after them.", "values": {"net_doping_per_cm3": [1e+18, 1e+19, 1e+20, 1e+21], "seebeck_coefficient_microvolt_per_K": {"300 K": [645, 446, 249, 78], "600 K": [470, 511, 316, 125], "900 K": [-97, 284, 344, 150]}, "seebeck_coefficient_with_scattering_by_density_of_states_microvolt_per_K": {"300 K": [628, 429, 231, 60], "600 K": [-326, 444, 298, 116], "900 K": [-321, -226, 296, 146]}, "seebeck_coefficient_by_axis_microvolt_per_K": {"best conducting": {"300 K": [637, 438, 241, 66], "600 K": [549, 499, 303, 113], "900 K": [-137, 355, 335, 142]}, "second": {"300 K": [640, 442, 244, 66], "600 K": [440, 499, 304, 112], "900 K": [21, 244, 330, 137]}, "third": {"300 K": [775, 576, 374, 146], "600 K": [289, 596, 403, 176], "900 K": [-209, 195, 397, 187]}}, "conductivity_over_relaxation_time_1e18_per_ohm_m_s": {"300 K": [0.028, 0.28, 2.8, 27], "600 K": [0.035, 0.27, 2.7, 26], "900 K": [0.33, 0.38, 2.6, 24]}, "conductivity_over_relaxation_time_by_axis_1e18_per_ohm_m_s": {"best conducting": {"300 K": [0.048, 0.48, 4.7, 41], "600 K": [0.051, 0.42, 4.2, 37], "900 K": [0.38, 0.51, 3.8, 34]}, "second": {"300 K": [0.032, 0.32, 3.2, 28], "600 K": [0.038, 0.29, 2.9, 26], "900 K": [0.37, 0.4, 2.6, 23]}, "third": {"300 K": [0.0039, 0.04, 0.45, 12], "600 K": [0.016, 0.097, 1.0, 15], "900 K": [0.26, 0.23, 1.3, 16]}}, "undoped_seebeck_coefficient_microvolt_per_K": {"300 K": -374, "600 K": -189, "900 K": -145}, "undoped_seebeck_coefficient_with_scattering_by_density_of_states_microvolt_per_K": {"300 K": -957, "600 K": -476, "900 K": -319}, "undoped_seebeck_coefficient_by_axis_microvolt_per_K": {"best conducting": {"300 K": -406, "600 K": -225, "900 K": -181}, "second": {"300 K": -30, "600 K": -17, "900 K": -34}, "third": {"300 K": -885, "600 K": -386, "900 K": -245}}, "undoped_conductivity_over_relaxation_time_1e18_per_ohm_m_s": {"300 K": 3.6e-05, "600 K": 0.029, "900 K": 0.35}, "undoped_conductivity_over_relaxation_time_by_axis_1e18_per_ohm_m_s": {"best conducting": {"300 K": 4.2e-05, "600 K": 0.033, "900 K": 0.4}, "second": {"300 K": 4.1e-05, "600 K": 0.032, "900 K": 0.38}, "third": {"300 K": 2.5e-05, "600 K": 0.022, "900 K": 0.28}}, "undoped_carriers_of_each_sign_per_cm3": {"300 K": 370000000000000.0, "600 K": 3.1e+17, "900 K": 4e+18}, "fermi_level_below_the_valence_band_top_eV": {"300 K": [-0.14, -0.08, -0.01, 0.1], "600 K": [-0.31, -0.2, -0.07, 0.09], "900 K": [-0.4, -0.32, -0.15, 0.07]}, "conductivity_mass_in_electron_masses": {"300 K": [1.0, 1.0, 1.0, 1.0], "600 K": [1.0, 1.0, 1.0, 1.1], "900 K": [1.1, 1.1, 1.1, 1.2]}, "seebeck_mass_in_electron_masses": {"300 K": [3.2, 3.2, 3.1, 2.7], "600 K": [2.7, 2.7, 2.7, 2.4], "900 K": [2.3, 2.3, 2.3, 2.0]}, "highest_power_factor_over_relaxation_time_1e10_W_per_m_K2_s": {"300 K": 21, "600 K": 43, "900 K": 57}, "doping_at_that_power_factor_per_cm3": {"300 K": 3e+20, "600 K": 6e+20, "900 K": 7e+20}, "seebeck_coefficient_at_that_power_factor_microvolt_per_K": {"300 K": 154, "600 K": 168, "900 K": 180}, "gap_of_these_bands_eV": 0.59}, "structure": {"cell": {"a": 6.044, "b": 6.135, "c": 8.67, "beta": 90.56}, "sites": [["Ba", "2a", 0.2417, 0, 0.0014], ["Sr", "2a", 0.2616, 0.9242, 0.5], ["Bi", "2a", 0.2472, 0.4691, 0.2604], ["Bi", "2a", 0.2482, 0.4681, 0.7407], ["O", "2a", 0.0378, 0.7737, 0.7784], ["O", "2a", 0.0523, 0.7549, 0.2186], ["O", "2a", 0.1491, 0.5071, 0.4962], ["O", "2a", 0.3175, 0.4534, 0.0224], ["O", "2a", 0.4436, 0.193, 0.3128], ["O", "2a", 0.4763, 0.1717, 0.6884]], "relaxed_in": "r²SCAN", "starting_structure": "a guess, made by putting other elements into another crystal's structure, and relaxing or resizing it with learned potentials"}, "ground_state": {"method": "r²SCAN", "program": "dft", "energy_above_hull_meV_per_atom": 4, "magnetic_order": "none"}, "notes_on_the_results": {"notes": ["The undoped crystal's own electrons and holes change the coefficient by 10 μV/K or more up to 10¹⁸ per cm³ at 600 K and up to 10¹⁹ at 900 K, and the second set's often at heavier doping and lower temperature too. Those values, of which some even have their sign reversed, hang on the gap, and on giving electrons and holes the same relaxation time. r²SCAN usually makes a gap too narrow. HSE06 gives these bands a gap of 1.01 eV.", "The bands have a gap of 0.59 eV, against a gap of 0.72 eV without spin–orbit coupling.", "Within 0.3 eV of their top, the valence bands have maxima at the zone-boundary point k = (0.5, 0.5, −0.5) (one valley, shared by 2 bands). Here k is in the reciprocal axes of the conventional cell. Valleys with a barrier of under 15 meV between them count as one. Where two bands cross, the interpolation can make the crossing look like a valley.", "The sums count the calculated bands' states within 1.2 eV of the band edges, with BoltzTraP2's limit on the Fermi function's argument (fd._FD_XMAX) set to 60. For the second set, our script finds the mean squared velocity at each energy in bins of 0.005 meV, on up to eight randomly shifted k-meshes.", "BoltzTraP2 interpolated the bands from 1,154 k-points that symmetry leaves distinct, and misses further points near the edges by about 2 meV. The crystal's lattice planes lie up to 8.7 Å apart, so each k-point near a band edge was put on a line of 12 across the zone, at right angles to those planes. As a check, the sums were repeated with lines of half as many, and with a Fourier series that is smoother from one line to the next, each time with other random shifts. That changes the given tables of Seebeck coefficients and conductivities by 3% or less, with a coefficient's size taken as at least 86 μV/K and at most 500.", "The remaining notes are on the crystal's structure and ground state.", "At its size, the gap in r²SCAN is typically 20 to 40% too narrow, by our tests, and can be under half the real one."]}, "run_times": {"this_property": ["r²SCAN+SOC single point with band energies, 6 runs (20 atoms, 60 k-points): from 61 s (bands at 12 k-points) to 2.9 min (bands at 122 k-points) on 16 vCPUs (Intel Xeon), summing to 13 min.", "r²SCAN+SOC single point with band energies, 3 runs (20 atoms, 60 k-points): from 4.1 min (bands at 217 k-points) to 4.8 min (bands at 216 k-points) on 16 vCPUs (Intel Xeon), summing to 13 min.", "BoltzTraP2, band interpolation and Boltzmann transport, 3 runs (20 atoms, 8 bands): from 18 s to 40 s (both of those: 1,154 irreducible k-points) on 4 vCPUs (AMD EPYC), summing to 82 s.", "BoltzTraP2, band interpolation and search for valleys (20 atoms, 8 bands, 511 irreducible k-points): 11 s on 4 vCPUs (AMD EPYC).", "Together these used 7.0 vCPU-hours."]}}